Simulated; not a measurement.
{"series": "Wet etching by HF₂⁻, with 3 further water molecules: Ge(OH)–OGeH₃, with OH or OGeH₃ on the centre", "what_changes": "the number of OGeH₃ groups on the centre", "about": "These values are gathered from the members' own records, and the series may have further members that aren't given here. A pair of members is compared in the methods that have both. The methods disagree on it if two put it in opposite orders, each by more than any stated margin, and it's otherwise too close to tell if one is within that margin. Signs are counted likewise. A percentage is null where the mean size is within the margin. Agreement between methods doesn't show that they're right.", "quantities": [{"quantity": "the free-energy barrier at 25 °C, in kJ/mol, as the largest rise from the separate reactants, their complex or an intermediate", "methods_and_checks": ["Each cluster is a free molecule, whose name gives the bond that breaks after a dash, or as atoms 1 and 2 of its SMILES, and one step's rate isn't a film's etch rate. The functionals' values are def2-TZVPD single points by PySCF 2.15.1, in SMD water unless another continuum is named, on B3LYP-D4's structures, which a learned potential proposed, and with B3LYP-D4's vibrations. Any CCSD(T) is Psi4 1.11's DLPNO, with MP2's correction to the basis limit and ωB97M-V's solvation. The separate reactants are the cluster alone, and the etchant with its waters, each at 1 mol/L but for water, which is pure. Every method's barrier is along the path whose top is the lowest found by ωB97M-V, though it may start from a minimum beside that path, and every method's highest free energy is on that same path, which needn't be the lowest by the other methods. These calculations missed their check against measurements. ωB97M-V's barriers are 13 kJ/mol (17%) off on average for molecules in water, and order 49 of 53 clearly different pairs rightly, but its differences are about as far off as the measured ones are large. Against films' etch rates it's 27 kJ/mol (30%) off for Si, Ge and their compounds, and 44 (54%) too low for metals' oxides. It orders only 24 of 35 clear pairs of films rightly, and wrongly makes nitride faster than silica in dilute HF, and Ge slower than Si in H₂O₂."], "members": [{"member": "Ge(OH)₃–OGeH₃", "note": "Associative.", "ωB97M-V": 46.2, "PBE0-D3(BJ)": 48.2, "r²SCAN-D4": 36.8, "LC-ωPBE-D3(BJ)": 56.0, "ωB97M-V in C-PCM": 38.9}, {"member": "Ge(OGeH₃)(OH)₂–OGeH₃", "note": "Associative.", "ωB97M-V": 39.7, "PBE0-D3(BJ)": 42.8, "r²SCAN-D4": 31.8, "LC-ωPBE-D3(BJ)": 49.2, "ωB97M-V in C-PCM": 32.1}, {"member": "Ge(OGeH₃)₂(OH)–OGeH₃", "note": "Associative. Its record lists a doubt.", "ωB97M-V": 45.6, "PBE0-D3(BJ)": 50.5, "r²SCAN-D4": 39.0, "LC-ωPBE-D3(BJ)": 54.4, "ωB97M-V in C-PCM": 38.1}], "agreement": {"margin": 4.0, "all methods": {"on_each_member's_sign": {"agree": 3, "disagree": 0}, "on_each_pair's_order": {"agree": 2, "disagree": 0, "too_close_to_tell": 1}}, "PBE0-D3(BJ) against ωB97M-V": {"on_each_member's_sign": {"agree": 3, "disagree": 0}, "on_each_pair's_order": {"agree": 2, "disagree": 0, "too_close_to_tell": 1}, "mean_difference": 3.33, "mean_absolute_difference_as_percent_of_the_mean_size": 7.6, "mean_absolute_difference_in_changes_between_members_as_percent_of_their_mean_size": 44.6}, "r²SCAN-D4 against ωB97M-V": {"on_each_member's_sign": {"agree": 3, "disagree": 0}, "on_each_pair's_order": {"agree": 2, "disagree": 0, "too_close_to_tell": 1}, "mean_difference": -7.97, "mean_absolute_difference_as_percent_of_the_mean_size": 18.2, "mean_absolute_difference_in_changes_between_members_as_percent_of_their_mean_size": 43.1}, "LC-ωPBE-D3(BJ) against ωB97M-V": {"on_each_member's_sign": {"agree": 3, "disagree": 0}, "on_each_pair's_order": {"agree": 2, "disagree": 0, "too_close_to_tell": 1}, "mean_difference": 9.37, "mean_absolute_difference_as_percent_of_the_mean_size": 21.4, "mean_absolute_difference_in_changes_between_members_as_percent_of_their_mean_size": 15.4}, "ωB97M-V in C-PCM against ωB97M-V": {"on_each_member's_sign": {"agree": 3, "disagree": 0}, "on_each_pair's_order": {"agree": 2, "disagree": 0, "too_close_to_tell": 1}, "mean_difference": -7.47, "mean_absolute_difference_as_percent_of_the_mean_size": 17.0, "mean_absolute_difference_in_changes_between_members_as_percent_of_their_mean_size": 4.6}}}, {"quantity": "the path's highest free energy above the separate reactants at 25 °C, in kJ/mol", "methods_and_checks": ["Each cluster is a free molecule, whose name gives the bond that breaks after a dash, or as atoms 1 and 2 of its SMILES, and one step's rate isn't a film's etch rate. The functionals' values are def2-TZVPD single points by PySCF 2.15.1, in SMD water unless another continuum is named, on B3LYP-D4's structures, which a learned potential proposed, and with B3LYP-D4's vibrations. Any CCSD(T) is Psi4 1.11's DLPNO, with MP2's correction to the basis limit and ωB97M-V's solvation. The separate reactants are the cluster alone, and the etchant with its waters, each at 1 mol/L but for water, which is pure. Every method's barrier is along the path whose top is the lowest found by ωB97M-V, though it may start from a minimum beside that path, and every method's highest free energy is on that same path, which needn't be the lowest by the other methods. These calculations missed their check against measurements. ωB97M-V's barriers are 13 kJ/mol (17%) off on average for molecules in water, and order 49 of 53 clearly different pairs rightly, but its differences are about as far off as the measured ones are large. Against films' etch rates it's 27 kJ/mol (30%) off for Si, Ge and their compounds, and 44 (54%) too low for metals' oxides. It orders only 24 of 35 clear pairs of films rightly, and wrongly makes nitride faster than silica in dilute HF, and Ge slower than Si in H₂O₂."], "members": [{"member": "Ge(OH)₃–OGeH₃", "ωB97M-V": 46.2, "PBE0-D3(BJ)": 48.2, "r²SCAN-D4": 36.8, "LC-ωPBE-D3(BJ)": 56.0, "ωB97M-V in C-PCM": 38.9}, {"member": "Ge(OGeH₃)(OH)₂–OGeH₃", "ωB97M-V": 39.7, "PBE0-D3(BJ)": 42.8, "r²SCAN-D4": 31.8, "LC-ωPBE-D3(BJ)": 49.2, "ωB97M-V in C-PCM": 32.1}, {"member": "Ge(OGeH₃)₂(OH)–OGeH₃", "ωB97M-V": 45.6, "PBE0-D3(BJ)": 50.5, "r²SCAN-D4": 39.0, "LC-ωPBE-D3(BJ)": 54.4, "ωB97M-V in C-PCM": 38.1}], "agreement": {"margin": 4.0, "all methods": {"on_each_member's_sign": {"agree": 3, "disagree": 0}, "on_each_pair's_order": {"agree": 2, "disagree": 0, "too_close_to_tell": 1}}, "PBE0-D3(BJ) against ωB97M-V": {"on_each_member's_sign": {"agree": 3, "disagree": 0}, "on_each_pair's_order": {"agree": 2, "disagree": 0, "too_close_to_tell": 1}, "mean_difference": 3.33, "mean_absolute_difference_as_percent_of_the_mean_size": 7.6, "mean_absolute_difference_in_changes_between_members_as_percent_of_their_mean_size": 44.6}, "r²SCAN-D4 against ωB97M-V": {"on_each_member's_sign": {"agree": 3, "disagree": 0}, "on_each_pair's_order": {"agree": 2, "disagree": 0, "too_close_to_tell": 1}, "mean_difference": -7.97, "mean_absolute_difference_as_percent_of_the_mean_size": 18.2, "mean_absolute_difference_in_changes_between_members_as_percent_of_their_mean_size": 43.1}, "LC-ωPBE-D3(BJ) against ωB97M-V": {"on_each_member's_sign": {"agree": 3, "disagree": 0}, "on_each_pair's_order": {"agree": 2, "disagree": 0, "too_close_to_tell": 1}, "mean_difference": 9.37, "mean_absolute_difference_as_percent_of_the_mean_size": 21.4, "mean_absolute_difference_in_changes_between_members_as_percent_of_their_mean_size": 15.4}, "ωB97M-V in C-PCM against ωB97M-V": {"on_each_member's_sign": {"agree": 3, "disagree": 0}, "on_each_pair's_order": {"agree": 2, "disagree": 0, "too_close_to_tell": 1}, "mean_difference": -7.47, "mean_absolute_difference_as_percent_of_the_mean_size": 17.0, "mean_absolute_difference_in_changes_between_members_as_percent_of_their_mean_size": 4.6}}}]}